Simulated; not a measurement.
{"material": "Im-3m Mo(110) on Pm-3m KMgH₃(110)", "family": "metals on semiconductors and insulators", "design": {"substrate": "KMgH3", "film": "Mo", "fit": 1}, "method": "One abrupt interface between two stoichiometric slabs in vacuum, at 0 K, with the film strained to the substrate. Indices are on the axes of each space group's standard setting. Each crystal was relaxed beforehand in r²SCAN+rVV10 in VASP. The learned potential PET-MAD ranked its faces and endings, and with D3 chose the arrangement, and but for magnetic metals and some other magnets set the film's thinning and inner displacements and each slab's far face, which DFT holds as they are. r²SCAN+rVV10 in our DFT code (PAW, 480 eV, dipole correction) relaxed up to 6 Å on each side of the interface, and the same atoms of each slab alone, for up to three pairs of endings. The values are those of the pair with the highest work of separation less the cost of its two cuts, which is the potential's less what the bare slabs gain in DFT. Band edges are those of the unstrained bulk crystals in HSE06, plus any spin–orbit shift from r²SCAN in VASP, lined up by the atoms' potentials in each slab's middle, and followed to the interface along any field there.", "check_against_measurements": {"summary": "The barriers were compared with published measurements on 249 pairs, whatever face was measured and with a pair's two barriers related by its measured gap, and were 0.45 eV off for electrons and 0.53 for holes (root mean square), with the largest misses on wide gaps. Their differences between two substrates under one metal beat predicting none, though for electrons only narrowly without the gaps of over 5 eV, but those between two metals on one substrate didn't: they were 0.44 eV off against 0.38, though 70% of those measured at 0.2 eV or more had the right sign. The works were compared with those of 62 pairs, mostly from liquid drops on ceramics or glass and then raised by 28% (the median by which the solid metals' calculated surface energies exceed their liquids' measured surface tensions), and were 0.76 J/m² too high on average, most of all on nitrides, SiC and diamond, and their differences were worse than predicting none (1.04 against 0.54 J/m²). The dipole is unchecked. Where two metals' barriers were calculated to differ by 0.65 eV or more, the measured difference was typically a third of that, so a ranking of metals is the calculation's, and may not hold in real contacts. The 25 electron barriers that were calculated at 0.6 eV or less, with 1.5 eV or more for holes, were 0.5 eV too low on average. About a fifth of the library was added after this comparison: most of its magnets, ordered alloys and semimetals, every crystal of over 24 atoms, and those with Pr, Nd or a noble gas. Eleven electron barriers with those metals, seven of them Cr's, were then 0.77 eV off, or 0.43 without Cr on BN, which was 2.2 eV too low. Three more were stopped unfinished.", "properties": {"electron barrier": {"bar": "missed, with an error in a change of substrate of 0.63 eV, against a bar of 0.40 and 1.31 for predicting no change", "least_change_taken_as_resolved": "0.65 eV"}, "hole barrier": {"bar": "missed, with an error in a change of substrate of 0.80 eV, against a bar of 0.40 and 1.71 for predicting no change", "least_change_taken_as_resolved": "0.8 eV"}}, "failed": {"a barrier's change between two metals on one substrate": "an error of 0.44 eV, against a bar of 0.40 and 0.38 for predicting no change", "work of separation": "an error in a change of 1.04 J/m², against a bar of 0.45 and 0.54 for predicting no change"}}, "warnings": ["Nothing tests how far the two crystals would react in time, or whether this interface could be grown. Other faces, endings or oxygen contents can give very different values."], "caution": "Some of these results are doubtful; see the notes after them.", "substrate": {"formula": "KMgH3", "space_group": "Pm-3m", "lattice_lengths_A": [3.974, 3.974, 3.974], "face": "(110)", "cells_in_the_ending": 1, "outer_planes_before_relaxing": "H, KMgH at 1.4 Å, H₂ at 2.8 Å (the cut goes through a plane of H₂, and leaves it partly filled, with H)", "on_the_relaxed_bare_face": "each element's outermost atom lies at a depth of 0.0 Å for H, 1.0 Å for K and 1.4 Å for Mg", "hse06_gap_eV": 3.62, "r2scan_rvv10_gap_without_spin_orbit_coupling_eV": 3.22, "spin_orbit_coupling_included": false, "bare_ionisation_energy_eV": 6.0, "bare_electron_affinity_eV": 2.39}, "film": {"formula": "Mo", "space_group": "Im-3m", "lattice_lengths_A": [3.149, 3.149, 3.149], "face": "(110)", "cells_in_the_ending": 1, "outer_planes_before_relaxing": "Mo, Mo at 2.2 Å", "note": "The lattice lengths are the unstrained crystal's, and the bare levels the strained film's.", "bare_work_function_eV": 4.53}, "fit": "6 cells of Mo(110) on 2 of KMgH₃(110), with [1-1-1] along [1-10], in 44.7 Å² and 106 atoms; the film is strained by +3.0% and +3.0% in the plane and −2.3% along its normal", "values": {"electron_barrier_eV": 0.08, "hole_barrier_eV": 3.54, "work_of_separation_J_per_m2": 1.8, "shortest_distance_across_A": 1.9, "interface_dipole_eV": 2.07}, "standard_errors": {}, "definitions": {"electron_barrier_eV": "The substrate's conduction edge less the Fermi level.", "hole_barrier_eV": "The Fermi level less the substrate's valence edge.", "work_of_separation_J_per_m2": "The energy to part the interface into two relaxed slabs, with the film still strained.", "shortest_distance_across_A": "The shortest distance between an atom of the substrate and one of the film.", "interface_dipole_eV": "How far joining raises the film's levels against the substrate's, from where a common vacuum level puts them."}, "search": ["the learned potential PET-MAD, with D3's dispersion, relaxed 32 placings, and has a work of separation of 1.94 J/m² for this one", "KMgH₃ ends, before relaxing and in one cell of its face, in H, KMgH at 1.4 Å, H₂ at 2.8 Å (the cut goes through a plane of H₂, and leaves it partly filled, with H)"], "other_endings": [], "bonding": "shortest distance across 1.90 Å (Mo–H, the film's atom first); contacts within 1.17 times their covalent radii and 0.7 Å of both atoms' shortest: Mo–H 15.7 per nm² at 1.90–2.04 Å", "structure": {"cell_A": [[0.0, 5.619, 0.0], [-7.947, 0.0, 0.0], [0.0, 0.0, 44.8]], "symbols": "H K Mg H H H K Mg H H H K Mg H H H K Mg H H H K Mg H H H K Mg H H H K Mg H H H K Mg H H H K Mg H H H K Mg H H H K Mg H H H K Mg H H H K Mg H H H K Mg H H Mo Mo Mo Mo Mo Mo Mo Mo Mo Mo Mo Mo Mo Mo Mo Mo Mo Mo Mo Mo Mo Mo Mo Mo Mo Mo Mo Mo Mo Mo Mo Mo Mo Mo Mo Mo", "substrate_atoms": 70, "positions_from_the_learned_potential_A": [[-1.99, 4.11, 6.68], [-3.98, 5.52, 7.7], [-1.99, 2.91, 8.04], [-3.98, 2.63, 8.03], [-1.99, 1.32, 9.22], [-1.99, 4.16, 9.45], [-3.98, 2.78, 10.75], [-1.99, 5.61, 10.71], [-3.98, 0.01, 10.73], [-1.99, 4.21, 12.13], [-1.99, 1.4, 12.13], [-3.97, 0.0, 13.54], [-1.99, 2.81, 13.54], [-3.97, 2.81, 13.54], [-1.99, 1.4, 14.94], [-1.99, 4.21, 14.94], [-3.97, 2.81, 16.35], [-1.99, 0.0, 16.35], [-3.97, 0.0, 16.35], [-1.99, 4.21, 17.75], [-1.99, 1.4, 17.75], [-3.97, 0.0, 19.16], [-1.99, 2.81, 19.16], [-3.97, 2.81, 19.16], [-1.99, 1.41, 20.61], [-1.99, 4.2, 20.61], [-3.96, 2.79, 21.93], [-1.99, 5.61, 21.92], [-3.97, 0.01, 21.98], [-2.01, 4.16, 23.47], [-1.99, 1.46, 23.48], [-3.96, 5.6, 24.57], [-2.03, 2.82, 25.03], [-4.14, 2.46, 25.36], [-1.97, 0.06, 26.2], [-5.96, 4.11, 6.68], [-0.0, 5.52, 7.7], [-5.96, 2.91, 8.04], [-0.0, 2.63, 8.03], [-5.96, 1.32, 9.22], [-5.96, 4.16, 9.45], [-0.0, 2.78, 10.75], [-5.96, 5.61, 10.71], [-0.0, 0.01, 10.73], [-5.96, 4.21, 12.13], [-5.96, 1.4, 12.13], [0.0, 0.0, 13.54], [-5.96, 2.81, 13.54], [0.0, 2.81, 13.54], [-5.96, 1.4, 14.94], [-5.96, 4.21, 14.94], [0.0, 2.81, 16.35], [-5.96, 0.0, 16.35], [0.0, 0.0, 16.35], [-5.96, 4.21, 17.75], [-5.96, 1.4, 17.75], [0.0, 0.0, 19.16], [-5.96, 2.81, 19.16], [0.0, 2.81, 19.16], [-5.96, 1.41, 20.6], [-5.96, 4.2, 20.6], [-0.01, 2.81, 21.95], [-5.96, 5.61, 21.92], [-0.01, 5.61, 21.98], [-5.92, 4.17, 23.41], [-6.0, 1.41, 23.41], [-0.04, 0.02, 24.56], [-5.93, 2.76, 24.83], [-7.73, 3.15, 25.4], [-6.23, 4.86, 26.44], [-5.85, 1.47, 38.12], [-4.53, 2.4, 36.08], [-5.86, 1.47, 33.89], [-4.53, 2.41, 31.74], [-5.88, 1.51, 29.49], [-4.42, 2.45, 27.28], [-0.56, 2.4, 38.12], [-7.18, 3.34, 36.08], [-0.56, 2.4, 33.89], [-7.19, 3.33, 31.74], [-0.56, 2.41, 29.56], [-7.3, 3.27, 27.25], [-3.2, 3.34, 38.12], [-1.88, 4.28, 36.08], [-3.21, 3.34, 33.89], [-1.88, 4.28, 31.73], [-3.19, 3.34, 29.56], [-1.86, 4.31, 27.5], [-5.85, 4.28, 38.12], [-4.53, 5.21, 36.08], [-5.86, 4.28, 33.89], [-4.55, 5.22, 31.73], [-5.83, 4.25, 29.51], [-4.59, 5.15, 27.52], [-0.56, 5.21, 38.12], [-7.18, 0.53, 36.08], [-0.56, 5.21, 33.89], [-7.17, 0.53, 31.73], [-0.52, 5.19, 29.54], [-7.13, 0.57, 27.52], [-3.2, 0.53, 38.12], [-1.88, 1.47, 36.08], [-3.21, 0.53, 33.89], [-1.88, 1.46, 31.73], [-3.23, 0.55, 29.55], [-1.93, 1.41, 27.5]], "relaxed_positions_A": [[-1.99, 4.11, 6.68], [-3.98, 5.52, 7.7], [-1.99, 2.91, 8.04], [-3.98, 2.63, 8.03], [-1.99, 1.32, 9.22], [-1.99, 4.16, 9.45], [-3.98, 2.78, 10.75], [-1.99, 5.61, 10.71], [-3.98, 0.01, 10.73], [-1.99, 4.21, 12.13], [-1.99, 1.4, 12.13], [-3.97, 0.0, 13.54], [-1.99, 2.81, 13.54], [-3.97, 2.81, 13.54], [-1.99, 1.4, 14.94], [-1.99, 4.21, 14.94], [-3.97, 2.81, 16.35], [-1.99, 0.0, 16.35], [-3.97, 0.0, 16.35], [-1.99, 4.21, 17.75], [-1.99, 1.4, 17.75], [-3.97, 0.0, 19.16], [-1.99, 2.81, 19.16], [-3.97, 2.81, 19.16], [-1.98, 1.4, 20.56], [-1.99, 4.21, 20.57], [-3.96, 2.8, 21.97], [-1.99, 5.62, 21.96], [-3.97, 0.01, 21.93], [-2.02, 4.17, 23.44], [-1.97, 1.45, 23.43], [-3.96, 5.6, 24.59], [-2.03, 2.83, 25.08], [-4.11, 2.5, 25.36], [-1.95, 0.06, 26.17], [-5.96, 4.11, 6.68], [-0.0, 5.52, 7.7], [-5.96, 2.91, 8.04], [-0.0, 2.63, 8.03], [-5.96, 1.32, 9.22], [-5.96, 4.16, 9.45], [-0.0, 2.78, 10.75], [-5.96, 5.61, 10.71], [-0.0, 0.01, 10.73], [-5.96, 4.21, 12.13], [-5.96, 1.4, 12.13], [0.0, 0.0, 13.54], [-5.96, 2.81, 13.54], [0.0, 2.81, 13.54], [-5.96, 1.4, 14.94], [-5.96, 4.21, 14.94], [0.0, 2.81, 16.35], [-5.96, 0.0, 16.35], [0.0, 0.0, 16.35], [-5.96, 4.21, 17.75], [-5.96, 1.4, 17.75], [0.0, 0.0, 19.16], [-5.96, 2.81, 19.16], [0.0, 2.81, 19.16], [-5.96, 1.4, 20.56], [-5.96, 4.21, 20.56], [-0.02, 2.81, 21.98], [-5.96, 5.6, 21.94], [-0.0, 5.6, 21.93], [-5.92, 4.16, 23.39], [-5.99, 1.41, 23.38], [-0.02, 0.01, 24.58], [-5.94, 2.73, 24.89], [-7.75, 3.18, 25.4], [-6.27, 4.84, 26.45], [-5.85, 1.48, 38.15], [-4.53, 2.41, 36.11], [-5.85, 1.48, 33.91], [-4.52, 2.43, 31.75], [-5.87, 1.5, 29.54], [-4.42, 2.45, 27.31], [-0.55, 2.41, 38.15], [-7.17, 3.35, 36.11], [-0.55, 2.41, 33.91], [-7.19, 3.33, 31.76], [-0.56, 2.42, 29.58], [-7.3, 3.28, 27.29], [-3.2, 3.35, 38.15], [-1.88, 4.29, 36.11], [-3.2, 3.35, 33.91], [-1.88, 4.29, 31.75], [-3.2, 3.33, 29.59], [-1.84, 4.33, 27.51], [-5.85, 4.29, 38.15], [-4.53, 5.22, 36.11], [-5.85, 4.29, 33.91], [-4.55, 5.22, 31.75], [-5.84, 4.26, 29.55], [-4.59, 5.16, 27.55], [-0.55, 5.22, 38.15], [-7.17, 0.54, 36.11], [-0.55, 5.22, 33.91], [-7.17, 0.54, 31.74], [-0.54, 5.2, 29.58], [-7.11, 0.59, 27.54], [-3.2, 0.54, 38.15], [-1.88, 1.48, 36.11], [-3.2, 0.54, 33.91], [-1.88, 1.47, 31.75], [-3.22, 0.55, 29.58], [-1.94, 1.4, 27.51]], "largest_force_eV_per_A": 0.066}, "notes_on_the_results": {"known_limit": "Against measurements of liquid metals on crystals with a gap, this method's works of separation did worse than predicting no change. They are those of ideal, clean faces, and can be many times the measured ones, above all on diamond, SiC and nitrides. ", "warnings": ["KMgH₃'s bare levels, and so the dipole, are those of its partly filled plane, and may be far from a real surface's. So may the line-up, where the crystals hardly bond.", "The joined cell has rearranged, moving an atom of H in KMgH₃ by 1.5 Å, and another search could end elsewhere.", "The crystals have begun to react or mix, and the values include that. These atoms have lost at least half of their shortest bonds to their own crystal, and are bonded to the other: 2 H of KMgH₃ (from Mg to Mo).", "Alone, the slab of KMgH₃ has rearranged, moving an atom of H by 2.8 Å. Its bare levels are that slab's, and the work is measured against it."]}, "run_times": ["structure search with the learned potential PET-MAD and D3 (106 atoms): 227 s on 16 vCPUs (AMD EPYC).", "r²SCAN+rVV10 potentials and edges of a bulk crystal in our DFT code (5 atoms): 7 s on 16 vCPUs (AMD EPYC).", "HSE06 band edges of a bulk crystal in our DFT code (5 atoms): 4 s on 16 vCPUs (Intel Xeon).", "r²SCAN+rVV10 relaxation of a slab in our DFT code, 3 runs (36 to 106 atoms): 36 to 240 s each on 16 vCPUs (Intel Xeon).", "r²SCAN+rVV10 single point of a slab in our DFT code, 3 runs (36 to 106 atoms): 31 to 227 s each on 16 vCPUs (Intel Xeon)."]}